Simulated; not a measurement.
{"formula": "Ra2PoSe2", "space_group": "I4/mmm", "property": "band gap", "method": {"name": "HSE06, without phonons or spin–orbit coupling, but for the values that name the coupling", "program": "dft", "known_error": "We have no test against measurement on compounds of Po or At, and in our tests on 56 of Tl, Pb or Bi, HSE06 without spin–orbit coupling missed the measured gap by 0.5 eV on average, and was usually too wide."}, "notes": ["HSE06's band edges were sought on its k-mesh, at points where the ground state's bands lie at or near their edges, and where its own levels pointed to a narrower gap. So a place that symmetry doesn't fix is usually taken from those bands, and is only rough.", "The change that spin–orbit coupling makes to the gap is from HSE06 made self-consistent with it.", "In our tests on 16 gaps under 4 eV, HSE06 with the coupling was 0.2 eV narrower than measured on average, and it can be 1 eV narrower in an ionic crystal.", "Coordinates of k are in the reciprocal axes of the conventional cell.", "The remaining notes are on the crystal's structure and ground state.", "Nearly all the compounds of Po and Ra from which the hull is built are copies of like elements' compounds, so a missing competing phase is likelier than usual."], "values": {"band_gap_eV": 1.72, "gap_type": "indirect", "valence_top_at": "near k = (0.42, 0, 0)", "conduction_bottom_at": "zone-boundary point k = (0, 0, 1)", "least_direct_gap_eV": 2.28, "least_direct_gap_at": "near k = (0, 0, 0.83)", "band_gap_with_spin_orbit_eV": 1.47, "least_direct_gap_with_spin_orbit_eV": 1.82}, "structure": {"cell": {"a": 4.686, "c": 17.106}, "sites": [["Ra", "4e", 0, 0, 0.3648], ["Po", "2a", 0, 0, 0], ["Se", "4e", 0, 0, 0.1707]], "relaxed_in": "r²SCAN+rVV10", "starting_structure": "a guess, made by putting other elements into another crystal's structure, with its cell estimated from like compounds, by learned potentials and a fit to DFT's volumes"}, "ground_state": {"method": "r²SCAN+rVV10", "program": "dft", "energy_above_hull_meV_per_atom": 31, "band_gap_eV": 1.34, "band_gap_with_spin_orbit_eV": 1.14, "magnetic_order": "none"}, "run_times": {"this_property": ["HSE06 single point with band energies, 3 runs (5 atoms): from 17 s (25 k-points, bands at 3 k-points) to 36 s (72 k-points, bands at 1 k-point) on 16 vCPUs (Intel Xeon), summing to 89 s.", "HSE06+SOC single point with band energies (5 atoms, 25 k-points, bands at 3 k-points): 5.6 min on 32 vCPUs (Intel Xeon).", "Together these used 3.4 vCPU-hours."]}}